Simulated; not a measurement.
{"formula": "GdPdSbO6", "space_group": "P312", "property": "magnetic ground state among collinear orders", "method": {"name": "r²SCAN", "program": "dft", "known_error": "On compounds whose moments are Gd's in our tests, it told rightly whether a magnet has a net moment or is an antiferromagnet in 74 of 88, and gave a net moment to 14 of the 68 antiferromagnets. Its competing phases and elements may have used any of our builds. Put on one zero, their energies agreed within 0.13 meV per atom in nine of ten, but about one magnetic run in fifty ended in another state."}, "notes": ["The moments are spins alone, and a site's is that within a sphere whose radius is about 0.4 of its atom's shortest bond.", "The values with spin–orbit coupling rest on a further run, with no atom moved and the spins started along c. All the others leave it out.", "The gap in r²SCAN is typically 20 to 30% too narrow, by our tests."], "caution": "Some of these results are doubtful; see the notes after them.", "values": {"magnetic_order": "ferromagnetic", "kind_of_order_is_decided_in_this_method": false, "net_moment_μB_per_formula_unit": 7.0, "magnetisation_T": 0.7, "site_moments_μB": {"Gd": 6.87}, "with_spin_orbit": {"sizes_of_spin_moments_μB": {"Gd": 6.85}, "net_spin_moment_μB_per_formula_unit": 6.97}, "without_it_on_the_same_k_points": {"sizes_of_spin_moments_μB": {"Gd": 6.87}, "net_spin_moment_μB_per_formula_unit": 7.0}}, "structure": {"cell": {"a": 5.199, "c": 4.969}, "sites": [["Gd", "1a", 0, 0, 0], ["Pd", "1d", "1/3", "2/3", 0.5], ["Sb", "1f", "2/3", "1/3", 0.5], ["O", "6l", 0.3607, 0.0015, 0.28]], "relaxed_in": "r²SCAN", "starting_structure": "a guess, made by putting other elements into another crystal's structure, and relaxing or resizing it with learned potentials"}, "ground_state": {"method": "r²SCAN", "program": "dft", "energy_above_hull_meV_per_atom": 0}, "notes_on_the_results": {"notes": ["The lowest orders that were compared lie within 1 meV per magnetic atom of each other, so in this method the crystal would order only below about 10 K, if at all, unless other pairs of spins couple more strongly.", "The magnetic order is undecided, since the lowest states are too close to rank with confidence. One of them has opposed spins and no net moment, and the values are for another.", "This is the lowest state found from five collinear starts. With the full k-points, and relaxed only where that promised a gain, the best other state, in which the share of Gd–Gd pairs that are opposed is all at 4.97 Å and 2/3 at 5.20 Å, lies within 0.1 meV per Gd of it."]}}